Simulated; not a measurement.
{"series": "Reactions of Ti(N(CH3)2)4, by its Ti–N(CH3)2, at models of a dielectric's sites", "what_changes": "the site", "about": "These values are gathered from the members' own records, and the series may have further members that aren't given here. A pair of members is compared in the methods that have both. The methods disagree on it if two put it in opposite orders, each by more than any stated margin, and it's otherwise too close to tell if one is within that margin. Signs are counted likewise. A percentage is null where the mean size is within the margin. Agreement between methods doesn't show that they're right.", "quantities": [{"quantity": "the reaction's enthalpy at 298 K, in kJ/mol", "methods_and_checks": ["Single points in def2-TZVPD in PySCF, on ωB97X-D3(BJ) structures (or in a few cases ωB97X-V's) that the learned potential OrbMol-v2 proposed, with harmonic thermal terms. Each is one reaction of free molecules in the gas, which was listed by rule, and the pair may react faster in another way. Against measurements on small molecules, ωB97M-V missed three of our five marks. Its reaction enthalpies are off by 7 kJ/mol on average (8%) in 27 cases with no transition metal, which passed, and by 20 (24%) in 14 with one, which missed. Its 16 rates of abstraction are off threefold on average, which passed. Its 12 other rates are off twentyfold, and their changes between like cases by 106%, which missed. The worst are its only two of transition metals: Ti(NMe2)4 with NH3 is ten million times too slow, for no known reason, and Fe(CO)4 with H2, which changes spin, 20,000 times too fast. Its 20 activation energies are off by 7 kJ/mol (42%), which missed. In that order CCSD(T), which lacks that Ti case, is off by 6%, 16%, elevenfold, eightfold and 21%. Four more cases have no calculated rate. Nearly all the rates are of silanes and germanes, and none is of Mo, W, Ru, Rh or Ir, nor of an exchange between centres, a silylation, an addition to an oxo or a transfer of O. The second reactant is a small molecule that stands for one site of a surface, and its other groups only cap the bonds that would go on into the solid. It's free in the gas, so it lacks the solid's stiffness, crowding and neighbouring sites, and a cap that bends round and binds can set a value or a trend. Each molecule is taken as a monomer, though some dimerise, as many of Al's do. No site's model was checked against a measurement on a surface. So a small difference between two sites may be chance."], "members": [{"member": "a carbosilane ring of two Si (a low-k SiOCH, as cyclo[CH2SiH2CH2SiH2]), at its Si–C: Ti(N(CH3)2)4 + cyclo[CH2SiH2CH2SiH2] → Ti(CH2SiH2CH2SiH2N(CH3)2)(N(CH3)2)3", "ωB97M-V": -67.8, "PW6B95-D3(BJ)": -62.7, "PBE0-D3(BJ)": -61.2, "r²SCAN-D4": -57.5}, {"member": "a hydride on nitride (silicon nitride, as SiH(NH2)3), at its Si–H: Ti(N(CH3)2)4 + SiH(NH2)3 → TiH(N(CH3)2)3 + Si(NH2)3(N(CH3)2)", "ωB97M-V": 18.6, "PW6B95-D3(BJ)": 25.8, "PBE0-D3(BJ)": 28.6, "r²SCAN-D4": 31.4}, {"member": "a phenolic hydroxyl (an oxidised carbon mask, or a resist, as C6H5OH), at its H–OC6H5: Ti(N(CH3)2)4 + C6H5OH → Ti(OC6H5)(N(CH3)2)3 + HN(CH3)2", "note": "Its own record has doubts.", "ωB97M-V": -74.6, "PW6B95-D3(BJ)": -76.4, "PBE0-D3(BJ)": -73.4, "r²SCAN-D4": -77.2}, {"member": "a silanol on nitride (silicon nitride, as Si(OH)(NH2)3), at its H–OSi(NH2)3: Ti(N(CH3)2)4 + Si(OH)(NH2)3 → Ti(OSi(NH2)3)(N(CH3)2)3 + HN(CH3)2", "note": "Its own record has doubts.", "ωB97M-V": -84.3, "PW6B95-D3(BJ)": -84.4, "PBE0-D3(BJ)": -82.1, "r²SCAN-D4": -83.1}, {"member": "a silazane ring of two Si (silicon nitride, as cyclo[NHSiH2NHSiH2]), at its H–cyclo[NSiH2NHSiH2]: Ti(N(CH3)2)4 + cyclo[NHSiH2NHSiH2] → Ti(cyclo[NSiH2NHSiH2])(N(CH3)2)3 + HN(CH3)2", "note": "Its own record has doubts.", "ωB97M-V": -26.7, "PW6B95-D3(BJ)": -30.4, "PBE0-D3(BJ)": -28.3, "r²SCAN-D4": -24.3}, {"member": "a silazane ring of two Si (silicon nitride, as cyclo[NHSiH2NHSiH2]), at its Si–N: Ti(N(CH3)2)4 + cyclo[NHSiH2NHSiH2] → Ti(NHSiH2NHSiH2N(CH3)2)(N(CH3)2)3", "note": "Its own record has doubts.", "ωB97M-V": -119.6, "PW6B95-D3(BJ)": -112.8, "PBE0-D3(BJ)": -117.8, "r²SCAN-D4": -116.6}, {"member": "an amino group (silicon nitride, as Si(NH2)4), at its H–NHSi(NH2)3: Ti(N(CH3)2)4 + Si(NH2)4 → Ti(NHSi(NH2)3)(N(CH3)2)3 + HN(CH3)2", "note": "In the product the new group has bent back and binds the metal again (Ti–N 2.43 Å, order 0.29), which lowers its enthalpy and entropy. A surface may not allow that, unless it's by a neighbouring group of the site itself.", "ωB97M-V": -9.6, "PW6B95-D3(BJ)": -14.0, "PBE0-D3(BJ)": -9.8, "r²SCAN-D4": -6.4}, {"member": "an amino group (silicon nitride, as Si(NH2)4), at its Si–NH2: Ti(N(CH3)2)4 + Si(NH2)4 → Ti(N(CH3)2)3(NH2) + Si(NH2)3(N(CH3)2)", "note": "Its own record has doubts.", "ωB97M-V": 12.3, "PW6B95-D3(BJ)": 15.1, "PBE0-D3(BJ)": 15.1, "r²SCAN-D4": 16.4}, {"member": "an imide bridge (silicon nitride, as SiH3NHSiH3), at its H–N(SiH3)2: Ti(N(CH3)2)4 + SiH3NHSiH3 → Ti(N(SiH3)2)(N(CH3)2)3 + HN(CH3)2", "note": "Its own record has doubts.", "ωB97M-V": -27.8, "PW6B95-D3(BJ)": -32.0, "PBE0-D3(BJ)": -29.3, "r²SCAN-D4": -24.9}], "agreement": {"margin": 4.0, "all methods": {"on_each_member's_sign": {"agree": 9, "disagree": 0}, "on_each_pair's_order": {"agree": 35, "disagree": 0, "too_close_to_tell": 1}}, "PW6B95-D3(BJ) against ωB97M-V": {"on_each_member's_sign": {"agree": 9, "disagree": 0}, "on_each_pair's_order": {"agree": 35, "disagree": 0, "too_close_to_tell": 1}, "mean_difference": 0.856, "mean_absolute_difference_as_percent_of_the_mean_size": 8.2, "mean_absolute_difference_in_changes_between_members_as_percent_of_their_mean_size": 10.0}, "PBE0-D3(BJ) against ωB97M-V": {"on_each_member's_sign": {"agree": 9, "disagree": 0}, "on_each_pair's_order": {"agree": 35, "disagree": 0, "too_close_to_tell": 1}, "mean_difference": 2.37, "mean_absolute_difference_as_percent_of_the_mean_size": 6.3, "mean_absolute_difference_in_changes_between_members_as_percent_of_their_mean_size": 7.7}, "r²SCAN-D4 against ωB97M-V": {"on_each_member's_sign": {"agree": 9, "disagree": 0}, "on_each_pair's_order": {"agree": 35, "disagree": 0, "too_close_to_tell": 1}, "mean_difference": 4.14, "mean_absolute_difference_as_percent_of_the_mean_size": 9.6, "mean_absolute_difference_in_changes_between_members_as_percent_of_their_mean_size": 9.1}}}, {"quantity": "the enthalpy of the fastest path's highest saddle over the free reactants at 298 K, in kJ/mol", "methods_and_checks": ["Single points in def2-TZVPD in PySCF, on ωB97X-D3(BJ) structures (or in a few cases ωB97X-V's) that the learned potential OrbMol-v2 proposed, with harmonic thermal terms. Each is one reaction of free molecules in the gas, which was listed by rule, and the pair may react faster in another way. Against measurements on small molecules, ωB97M-V missed three of our five marks. Its reaction enthalpies are off by 7 kJ/mol on average (8%) in 27 cases with no transition metal, which passed, and by 20 (24%) in 14 with one, which missed. Its 16 rates of abstraction are off threefold on average, which passed. Its 12 other rates are off twentyfold, and their changes between like cases by 106%, which missed. The worst are its only two of transition metals: Ti(NMe2)4 with NH3 is ten million times too slow, for no known reason, and Fe(CO)4 with H2, which changes spin, 20,000 times too fast. Its 20 activation energies are off by 7 kJ/mol (42%), which missed. In that order CCSD(T), which lacks that Ti case, is off by 6%, 16%, elevenfold, eightfold and 21%. Four more cases have no calculated rate. Nearly all the rates are of silanes and germanes, and none is of Mo, W, Ru, Rh or Ir, nor of an exchange between centres, a silylation, an addition to an oxo or a transfer of O. The second reactant is a small molecule that stands for one site of a surface, and its other groups only cap the bonds that would go on into the solid. It's free in the gas, so it lacks the solid's stiffness, crowding and neighbouring sites, and a cap that bends round and binds can set a value or a trend. Each molecule is taken as a monomer, though some dimerise, as many of Al's do. No site's model was checked against a measurement on a surface. So a small difference between two sites may be chance."], "members": [{"member": "a carbosilane ring of two Si (a low-k SiOCH, as cyclo[CH2SiH2CH2SiH2]), at its Si–C: Ti(N(CH3)2)4 + cyclo[CH2SiH2CH2SiH2] → Ti(CH2SiH2CH2SiH2N(CH3)2)(N(CH3)2)3", "note": "The highest saddle is also held by another of the model's groups (Ti–H 2.29 Å, order 0.15). Unless that is a neighbouring group of the site itself, a surface may not offer it, so the saddle may lie too low.", "ωB97M-V": 61.7, "PW6B95-D3(BJ)": 45.5, "PBE0-D3(BJ)": 60.5, "r²SCAN-D4": 65.5}, {"member": "a hydride on nitride (silicon nitride, as SiH(NH2)3), at its Si–H: Ti(N(CH3)2)4 + SiH(NH2)3 → TiH(N(CH3)2)3 + Si(NH2)3(N(CH3)2)", "ωB97M-V": 52.1, "PW6B95-D3(BJ)": 46.5, "PBE0-D3(BJ)": 50.2, "r²SCAN-D4": 52.8}, {"member": "a phenolic hydroxyl (an oxidised carbon mask, or a resist, as C6H5OH), at its H–OC6H5: Ti(N(CH3)2)4 + C6H5OH → Ti(OC6H5)(N(CH3)2)3 + HN(CH3)2", "note": "Its own record has doubts.", "ωB97M-V": -21.7, "PW6B95-D3(BJ)": -18.2, "PBE0-D3(BJ)": -25.8, "r²SCAN-D4": -29.8}, {"member": "a silanol on nitride (silicon nitride, as Si(OH)(NH2)3), at its H–OSi(NH2)3: Ti(N(CH3)2)4 + Si(OH)(NH2)3 → Ti(OSi(NH2)3)(N(CH3)2)3 + HN(CH3)2", "note": "Its own record has doubts.", "ωB97M-V": -21.7, "PW6B95-D3(BJ)": -22.4, "PBE0-D3(BJ)": -23.6, "r²SCAN-D4": -27.5}, {"member": "a silazane ring of two Si (silicon nitride, as cyclo[NHSiH2NHSiH2]), at its H–cyclo[NSiH2NHSiH2]: Ti(N(CH3)2)4 + cyclo[NHSiH2NHSiH2] → Ti(cyclo[NSiH2NHSiH2])(N(CH3)2)3 + HN(CH3)2", "note": "Its own record has doubts.", "ωB97M-V": 30.4, "PW6B95-D3(BJ)": 29.0, "PBE0-D3(BJ)": 21.0, "r²SCAN-D4": 22.6}, {"member": "an amino group (silicon nitride, as Si(NH2)4), at its H–NHSi(NH2)3: Ti(N(CH3)2)4 + Si(NH2)4 → Ti(NHSi(NH2)3)(N(CH3)2)3 + HN(CH3)2", "note": "The highest saddle is also held by another of the model's groups (Ti–N 2.31 Å, order 0.45). Unless that is a neighbouring group of the site itself, a surface may not offer it, so the saddle may lie too low.", "ωB97M-V": 32.4, "PW6B95-D3(BJ)": 22.8, "PBE0-D3(BJ)": 29.6, "r²SCAN-D4": 26.6}, {"member": "an imide bridge (silicon nitride, as SiH3NHSiH3), at its H–N(SiH3)2: Ti(N(CH3)2)4 + SiH3NHSiH3 → Ti(N(SiH3)2)(N(CH3)2)3 + HN(CH3)2", "note": "Its own record has doubts.", "ωB97M-V": 31.5, "PW6B95-D3(BJ)": 28.1, "PBE0-D3(BJ)": 20.9, "r²SCAN-D4": 21.9}], "agreement": {"margin": 4.0, "all methods": {"on_each_member's_sign": {"agree": 7, "disagree": 0}, "on_each_pair's_order": {"agree": 16, "disagree": 2, "too_close_to_tell": 3}}, "PW6B95-D3(BJ) against ωB97M-V": {"on_each_member's_sign": {"agree": 7, "disagree": 0}, "on_each_pair's_order": {"agree": 16, "disagree": 0, "too_close_to_tell": 5}, "mean_difference": -4.77, "mean_absolute_difference_as_percent_of_the_mean_size": 16.1, "mean_absolute_difference_in_changes_between_members_as_percent_of_their_mean_size": 20.3}, "PBE0-D3(BJ) against ωB97M-V": {"on_each_member's_sign": {"agree": 7, "disagree": 0}, "on_each_pair's_order": {"agree": 17, "disagree": 0, "too_close_to_tell": 4}, "mean_difference": -4.56, "mean_absolute_difference_as_percent_of_the_mean_size": 12.7, "mean_absolute_difference_in_changes_between_members_as_percent_of_their_mean_size": 11.4}, "r²SCAN-D4 against ωB97M-V": {"on_each_member's_sign": {"agree": 7, "disagree": 0}, "on_each_pair's_order": {"agree": 17, "disagree": 0, "too_close_to_tell": 4}, "mean_difference": -4.66, "mean_absolute_difference_as_percent_of_the_mean_size": 16.5, "mean_absolute_difference_in_changes_between_members_as_percent_of_their_mean_size": 15.0}}}]}